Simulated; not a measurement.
{"formula": "Li2SrGeO4", "space_group": "P3_121", "property": "effective masses", "method": {"name": "r²SCAN without spin–orbit coupling or phonons, as the bare bands' conductivity masses, averaged over each edge's carriers at 300 K", "program": "The DFT code and BoltzTraP2 26.3.1", "known_error": "We have no test on bands as narrow as its holes', whose masses depend strongly on the functional, and whose real carriers often hop as small polarons, while in our tests the electrons' masses of 12 semiconductors were 8% off HSE06's."}, "notes": ["A carrier's mass is the harmonic mean over directions.", "The distance to the next band is the least at one k-point, among the states within 0.1 eV of the edge.", "The remaining notes are on the crystal's structure and ground state.", "The gap in r²SCAN is typically 20 to 30% too narrow, by our tests."], "structure": {"cell": {"a": 5.115, "c": 12.643}, "sites": [["Li", "6c", 0.0692, 0.4127, 0.4205], ["Sr", "3a", 0.415, 0, "1/3"], ["Ge", "3b", 0.2824, 0, "5/6"], ["O", "6c", 0.0453, 0.5069, 0.055], ["O", "6c", 0.0834, 0.7611, 0.4978]], "relaxed_in": "r²SCAN", "starting_structure": "a guess, made by putting other elements into another crystal's structure, and relaxing or resizing it with learned potentials"}, "values": {"electron_mass_mₑ": 0.54, "electron_masses_by_direction_mₑ": {"in the ab plane": 0.53, "along c": 0.54}, "electron_density_of_states_mass_mₑ": 0.52, "effective_density_of_conduction_states_at_300_K_per_cm3": 9.5e+18, "conduction_bottom_at": "Γ", "distance_to_the_next_conduction_band_eV": 0.65, "hole_mass_mₑ": 4.4, "hole_masses_by_direction_mₑ": {"in the ab plane": 3.4, "along c": 11}, "hole_density_of_states_mass_mₑ": 5.9, "effective_density_of_valence_states_at_300_K_per_cm3": 3.6e+20, "valence_top_at": "Γ", "distance_to_the_next_valence_band_eV": 0.0}, "ground_state": {"method": "r²SCAN", "program": "dft", "energy_above_hull_meV_per_atom": 0, "magnetic_order": "none"}, "run_times": {"this_property": ["r²SCAN single point with band energies, 5 runs (24 atoms, 50 k-points): from 12 s (bands at 31 k-points) to 50 s (bands at 320 k-points) on 16 vCPUs, summing to 2.2 min.", "r²SCAN single point with band energies, 2 runs (24 atoms, 50 k-points): 20 s (bands at 1 k-point) and 22 s (bands at 10 k-points) on 4 vCPUs (Intel Xeon).", "BoltzTraP2, band interpolation and Boltzmann transport (24 atoms, 12 bands, 277 irreducible k-points): 18 s on 4 vCPUs (AMD EPYC).", "Together these used 40 vCPU-minutes."]}}